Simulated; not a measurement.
{"formula": "LiCe(CN2)2", "space_group": "P2_1/m", "property": "Bader charges", "method": {"name": "r²SCAN, with Bader's analysis of the density", "program": "our DFT code", "known_error": "In our tests on over 100 crystals, our DFT code's and VASP's mean charges of an element differed by 0.01 e in the median, and by about 0.3 e at most, in perchlorates, where our DFT code's match a calculation with all the electrons."}, "notes": ["Sites are numbered by element in the order of the structure's list, and are given only where an element's atoms differ by 0.05 e or more.", "A Bader charge is not an oxidation state: in a salt it's usually smaller, and in an alloy it also counts how the atoms share the space.", "Our own script averages the atoms' charges, and gives any maximum of the density on a bond between two like atoms of a non-metal or metalloid to those atoms.", "The remaining notes are on the crystal's structure and ground state.", "r²SCAN leaves the 4f electron of trivalent Ce at the Fermi level, which can make an insulator a metal. A partly filled 4f shell has several states in r²SCAN, and a calculation can end in one that is up to 0.1 eV per atom above the lowest.", "r²SCAN can choose the wrong magnetic order, or give one to a crystal that really has none."], "caution": "The crystal's structure or ground state is in some doubt; see the notes after the results.", "structure": {"cell": {"a": 5.421, "b": 3.719, "c": 10.104, "beta": 100.9}, "sites": [["Li", "2e", 0.0908, 0.25, 0.3541], ["Ce", "2e", 0.5234, 0.25, 0.8071], ["C", "2e", 0.7175, 0.25, 0.4715], ["C", "2e", 0.9233, 0.25, 0.1096], ["N", "2e", 0.1478, 0.25, 0.1585], ["N", "2e", 0.6962, 0.25, 0.0661], ["N", "2e", 0.7012, 0.25, 0.3474], ["N", "2e", 0.7465, 0.25, 0.5939]], "relaxed_in": "r²SCAN", "starting_structure": "a guess, made by putting other elements into another crystal's structure, and relaxing or resizing it with learned potentials"}, "values": {"mean_charges_e": {"Li": 0.89, "Ce": 2.15, "C": 1.73, "N": -1.62}, "charges_of_unlike_sites_e": {"N1": -1.63, "N2": -1.58, "N3": -1.64, "N4": -1.65}, "mean_basin_volumes_Å3": {"Li": 3.2, "Ce": 18.2, "C": 6.5, "N": 16.4}}, "ground_state": {"method": "r²SCAN", "program": "our DFT code", "energy_above_hull_meV_per_atom": 0, "magnetic_order": "antiferromagnetic", "kind_of_order_is_decided_in_this_method": false}, "notes_on_the_results": {"notes": ["The remaining notes are on the crystal's structure and ground state.", "The magnetic order is undecided, since the states that were compared may fill their orbitals differently.", "In its magnetic order, a distortion strains the crystal by up to 0.4% and shifts atoms by up to 0.02 Å, which is averaged out in the structure that is given.", "Beside the open 4f shell of trivalent Ce, the gap in r²SCAN usually opens at the 4f levels, and one of this size was typically a third of HSE06's in our tests."]}, "run_times": {"this_property": ["Our DFT code, r²SCAN single point with Bader charges (32 atoms, 96 k-points, spin-polarised): 4.1 min on 16 vCPUs (Intel Xeon)."]}}